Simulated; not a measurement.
{"formula": "GdMoN3", "space_group": "C2/c", "property": "Bader charges", "method": {"name": "r²SCAN, with Bader's analysis of the density", "program": "our DFT code", "known_error": "In our tests on over 100 crystals, our DFT code's and VASP's mean charges of an element differed by 0.01 e in the median, and by about 0.3 e at most, in perchlorates, where our DFT code's match a calculation with all the electrons."}, "notes": ["Sites are numbered by element in the order of the structure's list, and are given only where an element's atoms differ by 0.05 e or more.", "A Bader charge is not an oxidation state: in a salt it's usually smaller, and in an alloy it also counts how the atoms share the space.", "Our own script averages the atoms' charges, and gives any maximum of the density on a bond between two like atoms of a non-metal or metalloid to those atoms.", "The remaining notes are on the crystal's structure and ground state.", "The gap in r²SCAN is typically 20 to 30% too narrow, by our tests.", "r²SCAN can choose the wrong magnetic order, or give one to a crystal that really has none."], "values": {"mean_charges_e": {"Gd": 2.05, "Mo": 2.24, "N": -1.43}, "charges_of_unlike_sites_e": {"N1": -1.52, "N2": -1.33, "N3": -1.44}, "mean_basin_volumes_Å3": {"Gd": 15.3, "Mo": 11.8, "N": 16.0}}, "structure": {"cell": {"a": 10.86, "b": 9.468, "c": 6.19, "beta": 109.45}, "sites": [["Gd", "4e", 0, 0.0885, 0.25], ["Gd", "4e", 0, 0.691, 0.25], ["Mo", "8f", 0.2095, 0.4075, 0.2436], ["N", "8f", 0.112, 0.1128, 0.652], ["N", "8f", 0.1351, 0.2439, 0.1452], ["N", "8f", 0.1424, 0.4841, 0.4728]], "relaxed_in": "r²SCAN", "starting_structure": "a guess, made by putting other elements into another crystal's structure, and relaxing or resizing it with learned potentials"}, "ground_state": {"method": "r²SCAN", "program": "our DFT code", "energy_above_hull_meV_per_atom": 0, "magnetic_order": "ferrimagnetic"}, "notes_on_the_results": {"notes": ["The remaining notes are on the crystal's structure and ground state.", "Its opposed Gd moments are equal, as in an antiferromagnet, and it counts as ferrimagnetic only because no symmetry relates their sites."]}, "run_times": {"this_property": ["Our DFT code, r²SCAN single point with Bader charges (20 atoms, 120 k-points, spin-polarised): 38 s on 16 vCPUs (AMD EPYC)."]}}